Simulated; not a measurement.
{"material": "I4₁/a SrWO₄(001) on Pca2₁ Bi₂WO₆(010)", "family": "junctions of semiconductors and insulators", "design": {"substrate": "Bi2WO6", "film": "SrWO4", "fit": 1}, "method": "Our DFT code. r²SCAN+rVV10 with PAW at 480 eV and a dipole correction, on two stoichiometric slabs that meet at one interface, in vacuum. A metal's slab is about 12 Å thick, and another's about 18 to 22 Å, or less in the densest crystals. The learned potential PET-MAD, with D3, thins the strained film, relaxes each slab's far face, and searches the placings of a few stored endings. It moves a magnetic metal, and some other magnets, only as a whole, and those thin as a usual metal does. For up to three pairs of endings, DFT then relaxes up to 6 Å on each side of the interface, with the rest of the film rigid, and the same atoms of each slab alone. The values are those of the pair with the highest work of separation less the cost of its two cuts, which is the potential's less what the bare slabs gain in DFT. Band edges are the unstrained bulk crystals' in HSE06, plus spin–orbit shifts from r²SCAN in VASP where an element is as heavy as Cu (in a magnet, only with Se, Br, Te or I). They are lined up by the atoms' potentials in each slab's middle, and followed to the interface along any field there. Where a metal's carriers enter r²SCAN's own bands, they are read just behind the relaxed atoms. The crystals were relaxed once beforehand in VASP's r²SCAN+rVV10, and PET-MAD ranked their faces.", "check_against_measurements": {"summary": "The valence offsets were compared with published measurements on 103 pairs, whatever face was measured, and the conduction offsets on 40, many of them derived from measured gaps. They were 0.91 and 0.93 eV off (root mean square). Half of the valence offsets were within 0.38 eV, but 19 missed by over 1 eV, and the worst by 3.9 eV. Sorted afterwards, those with a face that is said to be made neutral by a partly filled plane, or with a warning of a field, did no better than predicting no change, and those with a gap of over 6 eV were about 1.2 eV off. The work and the dipole are unchecked. About a fifth of the library was added after this comparison: most of its magnets, ordered alloys and semimetals, every crystal of over 24 atoms, and those with Pr, Nd or a noble gas.", "properties": {"valence offset": {"bar": "missed, with a mean error in a change of 0.92 eV, against a bar of 0.35 and 1.76 for predicting no change", "least_change_taken_as_resolved": "0.95 eV"}, "conduction offset": {"bar": "missed, with a mean error in a change of 0.70 eV, against a bar of 0.35 and 1.42 for predicting no change", "least_change_taken_as_resolved": "0.95 eV"}}}, "known_limit": "Our DFT code often warns that a k-mesh, which is shifted off Γ, lacks the crystal's symmetry. For 107 bulk crystals with that warning, the HSE06 gaps were within 0.1 eV of VASP's. Its effect on the slabs is untested.", "no_result": "The band edges of bulk Bi₂WO₆ couldn't be calculated, so no DFT was run on the interface. The electrons did not reach self-consistency.", "run_times": ["r²SCAN+rVV10 potentials and edges of a bulk crystal in our DFT code, 2 runs (12 to 36 atoms): 6 to 12 s each on 16 vCPUs (AMD EPYC).", "HSE06 band edges of a bulk crystal in our DFT code (36 atoms): 23 s on 60 vCPUs (AMD EPYC).", "HSE06 band edges of a bulk crystal in our DFT code (12 atoms): 15 s on 16 vCPUs (Intel Xeon).", "structure search with the learned potential PET-MAD and D3 (114 atoms): 347 s on 16 vCPUs (AMD EPYC)."]}